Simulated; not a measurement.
{"formula": "Ra4LuIr3O12", "space_group": "R-3m", "property": "magnetic ground state among collinear orders", "method": {"name": "r²SCAN", "program": "The DFT code, and the DFT code for spin–orbit coupling, in r²SCAN's locally collinear form", "known_error": "On oxides and halides that come out as metals without a U in our tests, it told rightly whether a magnet has a net moment or is an antiferromagnet in 25 of 44, and gave moments to 32 of 38 that have no magnetic order."}, "notes": ["The moments are spins alone, and a site's is that within a sphere whose radius is about 0.4 of its atom's shortest bond. That holds only a third to three quarters of a 4d or 5d ion's spin.", "A label such as Ir2 counts that element's sites, in the structure's order.", "The values with spin–orbit coupling rest on a further run, with no atom moved and the spins started along c. All the others leave it out.", "Nearly all the compounds of Ra from which the hull is built are copies of like elements' compounds, so a missing competing phase is likelier than usual.", "The ground state's two gaps alone don't show whether spin–orbit coupling has inverted the bands.", "Without a U, r²SCAN can turn an insulating oxide or halide with moments into a metal.", "The magnetic orders were compared without spin–orbit coupling, which is strong on Ir, and can change which is lowest.", "r²SCAN can give a metal moments that are too large, or that the real one lacks, and can choose the wrong order."], "caution": "Some of these results are doubtful; see the notes after them.", "values": {"magnetic_order": "antiferromagnetic", "kind_of_order_is_decided_in_this_method": true, "net_moment_μB_per_formula_unit": 0.0, "site_moments_μB": {"Ir2": [0.47, -0.47], "O2": [0.1, -0.1], "O1": [0.06, -0.06]}, "with_spin_orbit": {"sizes_of_spin_moments_μB": {"Ir": {"from": 0.0, "to": 0.48}}}, "without_it_on_the_same_k_points": {"sizes_of_spin_moments_μB": {"Ir": {"from": 0.0, "to": 0.47}}}, "list_of_orders": [{"order": "the ground state's order (spins opposed in all of the Ir2–Ir2 pairs at 5.08 Å and none at 5.80 Å)", "energy_meV_per_magnetic_atom": -10.3}, {"order": "spins opposed in all of the Ir2–Ir2 pairs at 5.08 Å and all at 5.80 Å", "energy_meV_per_magnetic_atom": -1.4}, {"order": "parallel spins (0.3 μB on Ir)", "energy_meV_per_magnetic_atom": 0}, {"order": "spins opposed in half of the Ir2–Ir2 pairs at 5.08 Å and 1/3 at 5.80 Å (0.4 μB on Ir)", "energy_meV_per_magnetic_atom": 7.5}]}, "structure": {"cell": {"a": 5.951, "c": 29.287}, "sites": [["Ra", "6c", 0, 0, 0.128], ["Ra", "6c", 0, 0, 0.2876], ["Lu", "3a", 0, 0, 0], ["Ir", "3b", 0, 0, 0.5], ["Ir", "6c", 0, 0, 0.413], ["O", "18h", 0.1539, 0.8461, 0.457], ["O", "18h", 0.1586, 0.8414, 0.6244]], "relaxed_in": "r²SCAN", "starting_structure": "a guess, made by putting other elements into another crystal's structure, with its cell estimated from like compounds, by learned potentials and a fit to DFT's volumes"}, "ground_state": {"method": "r²SCAN", "program": "The DFT code, and the DFT code for spin–orbit coupling, in r²SCAN's locally collinear form", "energy_above_hull_meV_per_atom": 0}, "notes_on_the_results": {"notes": ["By their coarse meshes of k-points, the list's energies can be several meV off.", "The crystal's relaxation began in space group C2/m with 20 atoms in the primitive cell, and ended within 0.03 Å of the higher symmetry of space group R-3m.", "Spins are opposed in all of the Ir2–Ir2 pairs at 5.09 Å and in none at 5.80 Å. The spins form (001) layers 4.7 to 5.1 Å apart, two up and two down.", "This is the lowest state found from 11 collinear starts. The list's distances and energies, per magnetic atom, are from rougher runs with fewer k-points, on the structure relaxed from parallel spins. With the two compared states relaxed and with the full k-points, this state lies 11.3 meV per magnetic atom below parallel spins. The list leaves out further states, from +10.8 up. The atoms that count as magnetic here are 2/3 of the Ir.", "The run with the coupling has a gap of 0.06 eV, and the ground state has none without it, where one under 0.05 eV counts as none.", "With spin–orbit coupling, Ir's spin density can point many ways within each atom, and r²SCAN has no unique form for that. The run with it takes the locally collinear form, which follows the spin's direction at each point. The gap and Ir's spin can depend strongly on that choice, and on the code. The projected form, which is the DFT code's default and takes only the spin along one axis, tends to give narrower gaps, and the multicollinear form wider ones. None is known to be the most accurate.", "The integral of the spin density's size, whatever its direction, is 2.48 μB per formula unit with the coupling and 2.51 without it."]}}